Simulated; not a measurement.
{"formula": "Fr3InS3", "space_group": "C2/m", "property": "Bader charges", "method": {"name": "r²SCAN+rVV10, with Bader's analysis of the density", "program": "our DFT code", "known_error": "In our tests on over 100 crystals, our DFT code's and VASP's mean charges of an element differed by 0.01 e in the median, and by about 0.3 e at most, in perchlorates, where our DFT code's match a calculation with all the electrons."}, "notes": ["Sites are numbered by element in the order of the structure's list, and are given only where an element's atoms differ by 0.05 e or more.", "A Bader charge is not an oxidation state: in a salt it's usually smaller, and in an alloy it also counts how the atoms share the space.", "Our own script averages the atoms' charges, and gives any maximum of the density on a bond between two like atoms of a non-metal or metalloid to those atoms.", "The values leave out spin–orbit coupling.", "The remaining notes are on the crystal's structure and ground state.", "Rough estimates, from structures that learned potentials relaxed, put some other structures of this formula higher, and DFT didn't calculate them.", "Nearly all the compounds of Fr from which the hull is built are copies of like elements' compounds, so a missing competing phase is likelier than usual.", "The gap in r²SCAN+rVV10 is typically 20 to 30% too narrow, by our tests."], "values": {"mean_charges_e": {"Fr": 0.8, "In": 1.25, "S": -1.22}, "charges_of_unlike_sites_e": {"S1": -1.17, "S2": -1.24}, "mean_basin_volumes_Å3": {"Fr": 44.2, "In": 19.2, "S": 38.0}}, "structure": {"cell": {"a": 9.426, "b": 13.787, "c": 8.507, "beta": 104.45}, "sites": [["Fr", "4g", 0, 0.1731, 0], ["Fr", "4h", 0, 0.2615, 0.5], ["Fr", "4i", 0.3838, 0, 0.1519], ["In", "4i", 0.166, 0, 0.6531], ["S", "4i", 0.104, 0, 0.3461], ["S", "8j", 0.2092, 0.3551, 0.2193]], "relaxed_in": "r²SCAN+rVV10", "starting_structure": "a guess, made by putting other elements into another crystal's structure, with its cell estimated from like compounds, by learned potentials and a fit to DFT's volumes"}, "ground_state": {"method": "r²SCAN+rVV10", "program": "our DFT code", "energy_above_hull_meV_per_atom": 0, "magnetic_order": "none"}, "run_times": {"this_property": ["Our DFT code, r²SCAN+rVV10 single point with Bader charges (14 atoms, 84 k-points): 21 s on 16 vCPUs (Intel Xeon)."]}}